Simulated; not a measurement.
{"formula": "TiTa4S8", "space_group": "P6_3/mmc", "property": "plasma frequency and Fermi velocity", "method": {"name": "r²SCAN", "program": "The DFT code and BoltzTraP2 26.3.1", "known_error": "In our tests on 28 metals, its plasma frequencies missed the measured ones by 13% in the median and were mostly too high, most of all in the magnets Fe and FeSn, at 1.7 and 2.6 times the measured."}, "notes": ["BoltzTraP2 interpolated the bands from 321 irreducible k-points. The sums over the Fermi surface are at 300 K, without spin–orbit coupling, averaged over magnetic domains. The plasma frequency is Drude's, unscreened. All electrons are taken to have one mean free path λ, which isn't calculated. Correlations that make electrons heavier are left out.", "These are the figures of the magnetic order that is given, and can change much with that order.", "The remaining notes are on the crystal's structure and ground state.", "Without a U, r²SCAN can turn an insulating sulfide or selenide with moments into a metal, as r²SCAN did GaV₄S₈ in our tests, though most such metals had no gap in HSE06 either.", "r²SCAN can give a metal moments that are too large, or that the real one lacks, and can choose the wrong order."], "caution": "The crystal's structure or ground state is in some doubt; see the notes after the results.", "structure": {"cell": {"a": 6.641, "c": 12.47}, "sites": [["Ti", "2a", 0, 0, 0], ["Ta", "2b", 0, 0, 0.25], ["Ta", "6h", 0.4949, 0.9898, 0.25], ["S", "4f", "1/3", "2/3", 0.1227], ["S", "12k", 0.167, 0.334, 0.6243]], "relaxed_in": "r²SCAN", "starting_structure": "a guess, made by putting other elements into another crystal's structure, and relaxing or resizing it with learned potentials"}, "values": {"plasma_frequency_eV": 1.36, "rms_fermi_velocity_1e5_m_per_s": 1.94, "resistivity_times_mean_free_path_1e-16_ohm_m2": 58.6, "lowest_plasma_frequency_eV": 1.13, "highest_plasma_frequency_eV": 1.46, "resistivity_times_mean_free_path_along_best_axis_1e-16_ohm_m2": 48.6, "resistivity_times_mean_free_path_along_worst_axis_1e-16_ohm_m2": 99.7}, "ground_state": {"method": "r²SCAN", "program": "dft", "energy_above_hull_meV_per_atom": 0, "magnetic_order": "antiferromagnetic"}, "notes_on_the_results": {"notes": ["The plasma frequency is 1.46 eV in the ab plane and 1.13 along c, with a root mean square of 1.36. On their own k-mesh, these sums have 0.35 states per eV and atom at the Fermi level.", "The resistivity times λ is 48.6 × 10⁻¹⁶ Ω m² in the ab plane and 99.7 along c, with a harmonic mean of 58.6.", "The remaining notes are on the crystal's structure and ground state.", "A distortion to a lower symmetry shifts atoms by up to 0.01 Å, which is averaged out in the structure that is given."]}, "run_times": {"this_property": ["r²SCAN single point with band energies, 5 runs (26 atoms, 256 k-points, spin-polarised): from 60 s (bands at 53 k-points) to 2.5 min (bands at 320 k-points) on 16 vCPUs (AMD EPYC), summing to 9.8 min.", "BoltzTraP2, band interpolation and Boltzmann transport, 3 runs (26 atoms, 12 bands): from 3 s (53 irreducible k-points) to 3 s (321 irreducible k-points) on 4 vCPUs (AMD EPYC), summing to 9 s.", "Together these used 2.6 vCPU-hours."]}}